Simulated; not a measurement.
{"material": "I4/mcm CoSn₂(110) on P4/nmm Bi₂OS₂(001)", "family": "metals on semiconductors and insulators", "design": {"substrate": "Bi2OS2", "film": "CoSn2", "fit": 1}, "method": "One abrupt interface between two stoichiometric slabs in vacuum, at 0 K, with the film strained to the substrate. Indices are on the axes of each space group's standard setting. Each crystal was relaxed beforehand in r²SCAN+rVV10 in VASP. The learned potential PET-MAD ranked its faces and endings, and with D3 chose the arrangement, and but for magnetic metals and some other magnets set the film's thinning and inner displacements and each slab's far face, which DFT holds as they are. r²SCAN+rVV10 in our DFT code (PAW, 480 eV, dipole correction) relaxed up to 6 Å on each side of the interface, and the same atoms of each slab alone, for up to three pairs of endings. The values are those of the pair with the highest work of separation less the cost of its two cuts, which is the potential's less what the bare slabs gain in DFT. Band edges are those of the unstrained bulk crystals in HSE06, plus any spin–orbit shift, lined up by the atoms' potentials in each slab's middle, and followed to the interface along any field there. The spin–orbit shifts of Bi₂OS₂ are HSE06's own, on that build. They're how far the whole zone's edges move, against the mean potential, when the coupling is turned on.", "check_against_measurements": {"summary": "The barriers were compared with published measurements on 249 pairs, whatever face was measured and with a pair's two barriers related by its measured gap, and were 0.45 eV off for electrons and 0.53 for holes (root mean square), with the largest misses on wide gaps. Their differences between two substrates under one metal beat predicting none, though for electrons only narrowly without the gaps of over 5 eV, but those between two metals on one substrate didn't: they were 0.44 eV off against 0.38, though 70% of those measured at 0.2 eV or more had the right sign. The works were compared with those of 62 pairs, mostly from liquid drops on ceramics or glass and then raised by 28% (the median by which the solid metals' calculated surface energies exceed their liquids' measured surface tensions), and were 0.76 J/m² too high on average, most of all on nitrides, SiC and diamond, and their differences were worse than predicting none (1.04 against 0.54 J/m²). The dipole is unchecked. Where two metals' barriers were calculated to differ by 0.65 eV or more, the measured difference was typically a third of that, so a ranking of metals is the calculation's, and may not hold in real contacts. The 25 electron barriers that were calculated at 0.6 eV or less, with 1.5 eV or more for holes, were 0.5 eV too low on average. About a fifth of the library was added after this comparison: most of its magnets, ordered alloys and semimetals, every crystal of over 24 atoms, and those with Pr, Nd or a noble gas. Eleven electron barriers with those metals, seven of them Cr's, were then 0.77 eV off, or 0.43 without Cr on BN, which was 2.2 eV too low. Three more were stopped unfinished.", "properties": {"electron barrier": {"bar": "missed, with an error in a change of substrate of 0.63 eV, against a bar of 0.40 and 1.31 for predicting no change", "least_change_taken_as_resolved": "0.65 eV"}, "hole barrier": {"bar": "missed, with an error in a change of substrate of 0.80 eV, against a bar of 0.40 and 1.71 for predicting no change", "least_change_taken_as_resolved": "0.8 eV"}}, "failed": {"a barrier's change between two metals on one substrate": "an error of 0.44 eV, against a bar of 0.40 and 0.38 for predicting no change", "work of separation": "an error in a change of 1.04 J/m², against a bar of 0.45 and 0.54 for predicting no change"}}, "known_limit": "Against measurements of liquid metals on crystals with a gap, this method's works of separation did worse than predicting no change. They are those of ideal, clean faces, and can be many times the measured ones, above all on diamond, SiC and nitrides.", "warnings": ["Nothing tests how far the two crystals would react in time, or whether this interface could be grown. Other faces, endings or oxygen contents can give very different values."], "caution": "Some of these results are doubtful; see the notes after them.", "substrate": {"formula": "Bi2OS2", "space_group": "P4/nmm", "lattice_lengths_A": [3.951, 3.951, 13.92], "face": "(001)", "cells_in_the_ending": 1, "outer_planes_before_relaxing": "S, Bi at 0.4 Å, S at 2.9 Å", "on_the_relaxed_bare_face": "each element's outermost atom lies at a depth of 0.0 Å for S, 0.3 Å for Bi and 5.4 Å for O", "hse06_gap_eV": 0.66, "r2scan_rvv10_gap_without_spin_orbit_coupling_eV": 1.16, "spin_orbit_coupling_included": true, "bare_ionisation_energy_eV": 5.42, "bare_electron_affinity_eV": 4.76}, "film": {"formula": "CoSn2", "space_group": "I4/mcm", "lattice_lengths_A": [6.29, 6.29, 5.416], "face": "(110)", "cells_in_the_ending": 1, "outer_planes_before_relaxing": "Sn, Co₂ at 0.7 Å, Sn at 1.5 Å, Sn₂ at 3.0 Å", "on_the_relaxed_bare_face": "each element's outermost atom lies at a depth of 0.0 Å for Sn and 0.9 Å for Co", "note": "The lattice lengths are the unstrained crystal's, and the bare levels the strained film's.", "bare_work_function_eV": 4.39}, "fit": "3 cells of CoSn₂(110) on 5 of Bi₂OS₂(001), with [001] along [110], in 78.0 Å² and 154 atoms; the film is strained by +4.7% and +3.2% in the plane and −2.0% along its normal", "values": {"electron_barrier_eV": null, "hole_barrier_eV": null, "work_of_separation_J_per_m2": 0.65, "shortest_distance_across_A": 2.21, "interface_dipole_eV": null}, "standard_errors": {"electron_barrier_eV": null, "hole_barrier_eV": null, "interface_dipole_eV": null}, "definitions": {"electron_barrier_eV": "The substrate's conduction edge less the Fermi level.", "hole_barrier_eV": "The Fermi level less the substrate's valence edge.", "work_of_separation_J_per_m2": "The energy to part the interface into two relaxed slabs, with the film still strained.", "shortest_distance_across_A": "The shortest distance between an atom of the substrate and one of the film.", "interface_dipole_eV": "How far joining raises the film's levels against the substrate's, from where a common vacuum level puts them.", "standard_errors": "Rough allowances for tied endings, a field in a slab, charge in r²SCAN's bands or a semimetal's gap on the k-mesh. They aren't statistical, and leave out the method's own error."}, "search": ["the learned potential PET-MAD, with D3's dispersion, relaxed 30 placings of 3 pairs of endings, and has a work of separation of 0.64 J/m² for this one", "Bi₂OS₂ ends, before relaxing and in one cell of its face, in S, Bi at 0.4 Å, S at 2.9 Å", "CoSn₂ ends, before relaxing and in one cell of its face, in Sn, Co₂ at 0.7 Å, Sn at 1.5 Å, Sn₂ at 3.0 Å"], "other_endings": null, "bonding": "shortest distance across 2.21 Å (Co–S, the film's atom first); contacts within 1.17 times their covalent radii and 0.7 Å of both atoms' shortest: Co–S 3.8 per nm² at 2.21–2.28 Å, Sn–S 2.6 per nm² at 2.78–2.83 Å, Co–Bi 1.3 per nm² at 2.89 Å, Sn–Bi 1.3 per nm² at 3.35 Å", "structure": {"cell_A": [[3.951, 3.951, 0.0], [-11.852, 7.902, 0.0], [0.0, 0.0, 51.84]], "symbols": "S Bi S Bi O O Bi S Bi S S Bi S Bi O O Bi S Bi S S Bi S Bi O O Bi S Bi S S Bi S Bi O O Bi S Bi S S Bi S Bi O O Bi S Bi S S Bi S Bi O O Bi S Bi S S Bi S Bi O O Bi S Bi S S Bi S Bi O O Bi S Bi S S Bi S Bi O O Bi S Bi S S Bi S Bi O O Bi S Bi S Sn Sn Sn Co Co Sn Sn Sn Sn Co Co Sn Sn Sn Sn Co Co Sn Sn Sn Sn Co Co Sn Sn Sn Sn Co Co Sn Sn Sn Sn Co Co Sn Sn Sn Sn Co Co Sn Sn Sn Sn Co Co Sn Sn Sn Sn Co Co Sn", "substrate_atoms": 100, "positions_from_the_learned_potential_A": [[-7.9, 9.88, 6.73], [-5.93, 7.9, 7.07], [-5.93, 7.9, 9.56], [-7.9, 9.88, 10.89], [-7.9, 7.9, 12.15], [-5.93, 9.88, 12.15], [-5.93, 7.9, 13.4], [-7.9, 9.88, 14.75], [-7.9, 9.88, 17.26], [-5.93, 7.9, 17.62], [-7.9, 9.88, 20.6], [-5.93, 7.9, 20.96], [-5.93, 7.9, 23.46], [-7.9, 9.88, 24.81], [-7.9, 7.9, 26.07], [-5.93, 9.88, 26.07], [-5.93, 7.9, 27.32], [-7.89, 9.84, 28.79], [-7.92, 9.86, 31.34], [-5.64, 7.63, 32.01], [-3.95, 5.93, 6.73], [-1.98, 3.95, 7.07], [-1.97, 3.95, 9.56], [-3.95, 5.93, 10.89], [-3.95, 3.95, 12.15], [-1.98, 5.93, 12.15], [-1.98, 3.95, 13.4], [-3.95, 5.93, 14.75], [-3.95, 5.93, 17.26], [-1.98, 3.95, 17.62], [-3.95, 5.93, 20.6], [-1.98, 3.95, 20.96], [-1.98, 3.95, 23.46], [-3.95, 5.93, 24.81], [-3.95, 3.95, 26.07], [-1.98, 5.93, 26.07], [-1.98, 3.95, 27.32], [-3.93, 5.96, 28.57], [-3.69, 5.97, 31.04], [-1.83, 3.9, 31.97], [-7.9, 5.93, 6.73], [-1.98, 7.9, 7.07], [-5.93, 3.95, 9.56], [-7.9, 5.93, 10.89], [-3.95, 7.9, 12.15], [-5.93, 5.93, 12.15], [-1.98, 7.9, 13.4], [-7.9, 5.93, 14.75], [-7.9, 5.93, 17.26], [-1.98, 7.9, 17.62], [-7.9, 5.93, 20.6], [-1.98, 7.9, 20.96], [-1.98, 7.9, 23.46], [-7.9, 5.93, 24.81], [-3.95, 7.9, 26.07], [-5.93, 5.93, 26.07], [-1.98, 7.9, 27.32], [-7.91, 5.97, 28.79], [-7.71, 5.96, 31.33], [-5.77, 4.04, 31.09], [0.0, 1.98, 6.73], [-9.89, 7.9, 7.07], [-9.88, 7.9, 9.56], [-0.0, 1.98, 10.89], [0.0, 0.0, 12.15], [1.98, 1.98, 12.15], [-9.88, 7.9, 13.4], [-0.0, 1.98, 14.75], [-0.0, 1.98, 17.26], [-9.88, 7.9, 17.62], [-0.0, 1.98, 20.6], [-9.88, 7.9, 20.96], [-9.88, 7.9, 23.46], [-0.0, 1.98, 24.81], [0.0, 0.0, 26.07], [1.98, 1.98, 26.07], [-9.88, 7.9, 27.32], [-0.03, 1.94, 28.57], [-0.13, 1.86, 31.03], [-9.88, 8.16, 32.04], [0.0, 5.93, 6.73], [1.97, 3.95, 7.07], [1.98, 3.95, 9.56], [-0.0, 5.93, 10.89], [-0.0, 3.95, 12.15], [-1.98, 1.98, 12.15], [1.98, 3.95, 13.4], [-0.0, 5.93, 14.75], [-0.0, 5.93, 17.26], [1.98, 3.95, 17.62], [-0.0, 5.93, 20.6], [1.98, 3.95, 20.96], [1.98, 3.95, 23.46], [-0.0, 5.93, 24.81], [-0.0, 3.95, 26.07], [-1.98, 1.98, 26.07], [1.98, 3.95, 27.32], [0.02, 5.92, 28.79], [0.05, 5.91, 31.41], [1.84, 3.79, 31.13], [1.95, 2.14, 45.11], [-0.32, 4.41, 45.11], [-7.75, 7.88, 43.78], [-8.41, 10.51, 42.88], [-10.39, 8.54, 42.88], [0.81, 3.27, 42.3], [-6.67, 6.79, 40.8], [-8.85, 8.97, 40.8], [0.8, 3.27, 39.34], [-10.39, 8.54, 38.64], [-8.41, 10.51, 38.63], [-7.76, 7.88, 37.91], [1.93, 2.18, 36.53], [-0.27, 4.4, 36.48], [-7.76, 7.88, 34.97], [-8.28, 10.54, 34.54], [-10.24, 8.69, 34.24], [1.13, 3.42, 33.75], [-4.64, 8.73, 45.11], [-6.91, 10.99, 45.11], [-2.48, 6.56, 43.78], [-7.09, 5.24, 42.88], [-5.12, 7.22, 42.88], [-5.78, 9.85, 42.3], [-1.4, 5.47, 40.8], [-3.58, 7.65, 40.8], [-5.78, 9.85, 39.34], [-5.12, 7.22, 38.64], [-7.1, 5.24, 38.63], [-2.48, 6.53, 37.84], [-4.73, 8.66, 36.56], [-6.86, 11.04, 36.56], [-2.69, 6.36, 34.83], [-7.32, 5.28, 34.55], [-5.26, 7.07, 34.21], [-5.82, 9.87, 33.94], [-3.32, 3.46, 45.11], [-5.59, 5.73, 45.11], [-1.17, 1.29, 43.78], [-1.82, 3.93, 42.88], [0.15, 5.91, 42.88], [-4.46, 4.59, 42.3], [-0.08, 0.2, 40.8], [-2.26, 2.38, 40.8], [-4.46, 4.58, 39.34], [0.15, 5.9, 38.64], [-1.83, 3.93, 38.63], [-1.17, 1.32, 37.86], [-3.29, 3.52, 36.42], [-5.61, 5.68, 36.51], [-0.96, 1.39, 34.85], [-1.48, 3.87, 34.18], [0.11, 6.02, 34.38], [-4.95, 4.46, 33.72]], "relaxed_positions_A": [[-7.9, 9.88, 6.73], [-5.93, 7.9, 7.07], [-5.93, 7.9, 9.56], [-7.9, 9.88, 10.89], [-7.9, 7.9, 12.15], [-5.93, 9.88, 12.15], [-5.93, 7.9, 13.4], [-7.9, 9.88, 14.75], [-7.9, 9.88, 17.26], [-5.93, 7.9, 17.62], [-7.9, 9.88, 20.6], [-5.93, 7.9, 20.96], [-5.93, 7.9, 23.46], [-7.9, 9.88, 24.81], [-7.9, 7.9, 26.07], [-5.93, 9.88, 26.07], [-5.93, 7.9, 27.32], [-7.89, 9.85, 28.78], [-7.92, 9.89, 31.35], [-5.61, 7.62, 32.03], [-3.95, 5.93, 6.73], [-1.98, 3.95, 7.07], [-1.97, 3.95, 9.56], [-3.95, 5.93, 10.89], [-3.95, 3.95, 12.15], [-1.98, 5.93, 12.15], [-1.98, 3.95, 13.4], [-3.95, 5.93, 14.75], [-3.95, 5.93, 17.26], [-1.98, 3.95, 17.62], [-3.95, 5.93, 20.6], [-1.98, 3.95, 20.96], [-1.98, 3.95, 23.46], [-3.95, 5.93, 24.81], [-3.95, 3.95, 26.07], [-1.98, 5.93, 26.07], [-1.98, 3.95, 27.32], [-3.93, 5.96, 28.55], [-3.71, 5.98, 31.01], [-1.84, 3.87, 32.03], [-7.9, 5.93, 6.73], [-1.98, 7.9, 7.07], [-5.93, 3.95, 9.56], [-7.9, 5.93, 10.89], [-3.95, 7.9, 12.15], [-5.93, 5.93, 12.15], [-1.98, 7.9, 13.4], [-7.9, 5.93, 14.75], [-7.9, 5.93, 17.26], [-1.98, 7.9, 17.62], [-7.9, 5.93, 20.6], [-1.98, 7.9, 20.96], [-1.98, 7.9, 23.46], [-7.9, 5.93, 24.81], [-3.95, 7.9, 26.07], [-5.93, 5.93, 26.07], [-1.98, 7.9, 27.32], [-7.93, 5.97, 28.78], [-7.74, 5.96, 31.33], [-5.8, 4.05, 31.07], [0.0, 1.98, 6.73], [-9.89, 7.9, 7.07], [-9.88, 7.9, 9.56], [0.0, 1.98, 10.89], [0.0, 0.0, 12.15], [1.98, 1.98, 12.15], [-9.88, 7.9, 13.4], [0.0, 1.98, 14.75], [0.0, 1.98, 17.26], [-9.88, 7.9, 17.62], [0.0, 1.98, 20.6], [-9.88, 7.9, 20.96], [-9.88, 7.9, 23.46], [0.0, 1.98, 24.81], [0.0, 0.0, 26.07], [1.98, 1.98, 26.07], [-9.88, 7.9, 27.32], [-0.03, 1.95, 28.57], [-0.12, 1.86, 31.03], [-9.86, 8.17, 32.04], [0.0, 5.93, 6.73], [1.97, 3.95, 7.07], [1.98, 3.95, 9.56], [0.0, 5.93, 10.89], [0.0, 3.95, 12.15], [-1.98, 1.98, 12.15], [1.98, 3.95, 13.4], [0.0, 5.93, 14.75], [0.0, 5.93, 17.26], [1.98, 3.95, 17.62], [0.0, 5.93, 20.6], [1.98, 3.95, 20.96], [1.98, 3.95, 23.46], [0.0, 5.93, 24.81], [0.0, 3.95, 26.07], [-1.98, 1.98, 26.07], [1.98, 3.95, 27.32], [0.02, 5.93, 28.79], [0.02, 5.92, 31.48], [1.86, 3.83, 31.14], [1.96, 2.13, 45.13], [-0.31, 4.39, 45.12], [-7.74, 7.86, 43.79], [-8.39, 10.5, 42.89], [-10.38, 8.53, 42.9], [0.82, 3.25, 42.32], [-6.66, 6.77, 40.81], [-8.83, 8.95, 40.81], [0.82, 3.25, 39.35], [-10.37, 8.52, 38.65], [-8.4, 10.5, 38.65], [-7.74, 7.87, 37.91], [1.95, 2.16, 36.54], [-0.27, 4.4, 36.5], [-7.75, 7.87, 34.98], [-8.27, 10.52, 34.55], [-10.22, 8.67, 34.22], [1.13, 3.41, 33.79], [-4.62, 8.71, 45.13], [-6.9, 10.98, 45.12], [-2.47, 6.54, 43.79], [-7.08, 5.23, 42.89], [-5.11, 7.21, 42.9], [-5.76, 9.84, 42.32], [-1.39, 5.46, 40.81], [-3.56, 7.64, 40.81], [-5.77, 9.84, 39.35], [-5.11, 7.2, 38.65], [-7.08, 5.23, 38.65], [-2.47, 6.51, 37.86], [-4.67, 8.6, 36.57], [-6.9, 11.07, 36.58], [-2.67, 6.33, 34.82], [-7.32, 5.29, 34.56], [-5.23, 7.08, 34.22], [-5.81, 9.87, 34.0], [-3.31, 3.44, 45.13], [-5.58, 5.71, 45.12], [-1.15, 1.28, 43.79], [-1.81, 3.91, 42.89], [0.16, 5.89, 42.9], [-4.45, 4.57, 42.32], [-0.07, 0.19, 40.81], [-2.25, 2.37, 40.81], [-4.45, 4.57, 39.35], [0.16, 5.89, 38.65], [-1.81, 3.91, 38.65], [-1.17, 1.31, 37.86], [-3.26, 3.47, 36.42], [-5.61, 5.68, 36.52], [-0.93, 1.36, 34.84], [-1.52, 3.83, 34.23], [0.07, 6.01, 34.37], [-4.96, 4.47, 33.74]], "largest_force_eV_per_A": 0.03}, "notes_on_the_results": {"warnings": ["The comparison with measurements had no search of the whole zone, and took every spin–orbit shift from r²SCAN, so it doesn't test how the edges of Bi₂OS₂ are found here."], "why_null": "Values of electron_barrier_eV, hole_barrier_eV, interface_dipole_eV and other_endings that aren't known to be sound are left out."}, "run_times": ["structure search with the learned potential PET-MAD and D3 (154 atoms): 218 s on 16 vCPUs (Intel Xeon).", "r²SCAN+rVV10 potentials and edges of a bulk crystal in our DFT code (10 atoms): 5 s on 16 vCPUs (AMD EPYC).", "HSE06 band edges of a bulk crystal in our DFT code (10 atoms): 9 s on 16 vCPUs (AMD EPYC).", "r²SCAN+rVV10 relaxation of a slab in our DFT code, 7 runs (54 to 154 atoms): 102 to 1,474 s each on 16 vCPUs (AMD EPYC, Intel Xeon).", "r²SCAN+rVV10 single point of a slab in our DFT code, 7 runs (54 to 154 atoms): 66 to 641 s each on 16 vCPUs (Intel Xeon).", "HSE06 band edges of Bi₂OS₂, at listed points and over the zone, in our DFT code (10 atoms): 23 s on 16 vCPUs (Intel Xeon).", "HSE06 band edges of Bi₂OS₂ over the zone, without and with spin–orbit coupling, each started from r²SCAN, in our DFT code (10 atoms): 63 s on 16 vCPUs (Intel Xeon)."]}